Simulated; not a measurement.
{"formula": "Fr3TeF8", "space_group": "I-42m", "property": "altermagnetism and spin splitting", "method": {"name": "r²SCAN", "program": "dft", "known_error": "Its classing of a given order agreed with a second analysis for all 137 antiferromagnets in our tests, so it is as sure as the calculated order and structure."}, "notes": ["The values leave out spin–orbit coupling.", "The remaining notes are on the crystal's structure and ground state.", "Nearly all the compounds of Fr from which the hull is built are copies of like elements' compounds, so a missing competing phase is likelier than usual.", "r²SCAN can choose the wrong magnetic order, or give one to a crystal that really has none."], "caution": "The crystal's structure or ground state is in some doubt; see the notes after the results.", "values": {"is_altermagnet": false, "largest_spin_moment_within_a_sphere_μB": 0.17}, "structure": {"cell": {"a": 7.368, "c": 9.295}, "sites": [["Fr", "2a", 0, 0, 0], ["Fr", "4d", 0, 0.5, 0.25], ["Te", "2b", 0, 0, 0.5], ["F", "8i", 0.118, 0.118, 0.3165], ["F", "8i", 0.1903, 0.1903, 0.5643]], "relaxed_in": "r²SCAN", "starting_structure": "a guess, made by putting other elements into another crystal's structure, with its cell estimated from like compounds, by learned potentials and a fit to DFT's volumes"}, "ground_state": {"method": "r²SCAN", "program": "dft", "energy_above_hull_meV_per_atom": 14, "magnetic_order": "antiferromagnetic"}, "notes_on_the_results": {"notes": ["In the calculated order, spins are parallel out to 4.72 Å, and opposed in all of the F2–F2 pairs at 4.81 Å and in all at 5.13 Å. An element's sites are numbered as they come in the structure. The real crystal's pattern can be another.", "It isn't an altermagnet, since a translation takes one spin's atoms to the other's, which makes the two spins' bands the same at every k-point. None of the orders that were searched is one.", "The remaining notes are on the crystal's structure and ground state.", "In r²SCAN, a gap as narrow as this crystal's is often half the real one, or less.", "By the formula's charges, its Te has a partly filled s shell, so in the real crystal those ions may split into two valences, and have no moments. In our tests the lowest forms of BaBiO₃, SrBiO₃ and BiO₂ had two Bi sites and no moments."]}}